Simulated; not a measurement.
{"property": "how strain changes a point defect's energies", "host": "α-quartz", "formula": "SiO2", "defect": "Al on a site of Si paired with Mg on a site of Si", "symbol": "Al_Si–Mg_Si", "method": "Plane-wave PAW DFT, in a supercell of 144 sites with one k-point away from Γ, Gaussian smearing of 0.01 eV and no symmetry, at 0 K and without vibrations, dispersion or spin–orbit coupling. Each charge starts from its own lowest site, structure and spin, which a search of many sites, rebonded shapes and random moves had found in r²SCAN and HSE06, without strain and with an older build. HSE06 relaxed the atoms to 0.005 eV/Å without strain, and to 0.01 at each strain of the series. DD-r²SCAN and r²SCAN each moved the atoms again, without strain. Each method has its own lattice and elastic constants, and its cutoff's middle is 510 eV in HSE06, 570 eV in DD-r²SCAN and 570 eV in r²SCAN. DD-r²SCAN is a dielectric-dependent global hybrid on r²SCAN, whose 41.7% of exact exchange is the inverse of r²SCAN's optical permittivity. G₀W₀ gives only the slope of the host's gap, on r²SCAN's orbitals and lattice and among 4×4×2 k-points, and warned that its gap or screening isn't converged. Each relaxed cell was searched for lower electronic states, with an open shell's net spin held. A strained one starts from the unstrained structure and magnetic order, so another form may come lower under strain. Dipoles come from the stress less the perfect supercell's, averaged over the defect's own symmetry. Charged formation energies have Kumagai and Oba's correction, with r²SCAN's static permittivity and its slope in the strain. Their dipoles take the band edge's own slope, in place of the program's estimated offset.", "known_error": "Against measurements, and as a share of their mean size, HSE06 missed the volumes of 12 dopants in Si, Ge, GaAs and diamond by 20% on average, the pressure shifts of 16 levels in Si, Ge, GaAs and InP by 19%, and the traceless dipoles of 6 defects in Si and diamond by 26%, with every clear sign right. Most of those levels' shifts are largely the band's own. No other host was checked, and so no oxide or nitride.", "definitions": "Strain and stress are positive in tension. The conventional cell's a lies along x and its b in the plane of x and y, and tensors are listed as xx, yy, zz, yz, xz and xy. The elastic dipole is minus the formation energy's slope in the strain, with the atoms' chemical potentials fixed. The relaxation volume is that energy's slope in the pressure, where 1 Å³ is 6.24 meV/GPa. It's the crystal's change of volume at a fixed number of sites. An atom's listed neighbours are only its nearest, and may leave out bonds that are over about a tenth longer. A charged defect's values depend on where its electrons go, and have the Fermi level tied to the valence band's top unless they name the conduction band. Where a strain splits either edge, dipoles and slopes take its mean, while the series takes the highest valence state and the lowest conduction one. Under biaxial strain the crystal is a film on the named plane with a free face, and under uniaxial stress a bar along the named direction with free sides, both by linear elasticity. Slopes are for the printed orientation under each equivalent plane or direction. The series takes at each sign the one that lowers the energy most, as if the defect could turn. Each charge is oriented and turned by itself, so the difference of two charges' printed slopes needn't be a level's. The values hold only for the printed form and its copies under the host's symmetry. Any form on an unlike site or along an unlike bond wasn't strained, though it can lie close in energy and have slopes of the other sign.", "notes": ["In this host relaxation volumes, and the slopes that follow from them, can depend on the supercell's size. In r²SCAN a larger supercell changed 5 of 14 tested states' relaxation volumes in this host by 12 to 26%.", "A charged state's volume from the pressure series' energies is rough in this host. A level that involves a strongly relaxed state can depend on the cell. ", "At the charge -2: In the search this pair lay above its separated parts at every Fermi level, so it isn't bound, and would last only while they can't move.", "By the search it can also take the charge -3, 0, +1 and +2, at which it wasn't strained.", "All the methods share a supercell and k-point that needn't have the host's symmetry. Where an unpaired electron has nearly equal orbitals to choose from, that can pick one or turn the dipole.", "In HSE06 even the far atoms around the charge -1 moved by a mean 0.12 Å, so its dipole probably depends on the supercell."], "host_crystal": {"space_group": "P3_221", "a_b_c_Å": {"HSE06": [4.982, 4.982, 5.467], "DD-r²SCAN": [4.904, 4.904, 5.392], "r²SCAN": [4.919, 4.919, 5.416]}, "volume_per_atom_Å3": {"HSE06": 13.06, "DD-r²SCAN": 12.48, "r²SCAN": 12.61}, "bulk_modulus_GPa": {"HSE06": 32, "DD-r²SCAN": 36, "r²SCAN": 38}, "elastic_constants_in_HSE06_GPa": {"C11": 87, "C12": -3, "C13": 7, "C14": 20, "C24": -20, "C33": 94, "C44": 55, "C56": 20, "C66": 45}, "band_gap_eV": {"HSE06": 7.7, "DD-r²SCAN": 10.63, "r²SCAN": 6.61}, "gap_under_pressure_meV_per_GPa": {"HSE06": 105.0, "DD-r²SCAN": 129.0, "r²SCAN": 93.1, "G₀W₀": 77.2}, "dipole_to_add_per_unit_charge_for_the_conduction_band_in_HSE06_eV": [3.5, 3.5, 3.0, 0.0, 0.0, 0.0]}, "states": [{"charge": -1, "net_spin_μB": 0, "structure_in_HSE06": {"point_group_within_0.1_Å": "1", "in_words": "One Al has 4 O at 1.69 to 1.89 Å, and lies 0.41 Å from a site of Si, which in the perfect crystal has 4 neighbours at a mean 1.61 Å. One Mg has 2 O at 1.80 to 1.83 Å and 2 O at 1.99 to 2.00 Å, and lies 0.45 Å from a site of Si, which in the perfect crystal has 4 neighbours at a mean 1.61 Å. One O lies between the sites, with 1 O at 1.47 Å, 1 Si at 1.68 Å and 1 Mg at 2.00 Å. A site of O, which in the perfect crystal has 2 neighbours at a mean 1.61 Å, is empty, with 1 Si at 1.77 Å and 1 Mg at 2.05 Å from its middle. A site of O, which in the perfect crystal has 2 neighbours at a mean 1.61 Å, is empty, with 1 Mg at 1.64 Å and 1 Al at 1.69 Å from its middle. In all, the count of empty sites is 2, and that of guests and atoms off their own sites 4. The host's other largest moves are O by 0.46 Å, O by 0.45 Å, O by 0.44 Å and O by 0.42 Å.", "nearest_atoms_Å": ["Al 1.55 -0.15 1.51", "O -0.35 -0.87 -0.67", "Mg -1.21 0.75 0.12", "O 0.64 0.07 -0.13", "Si 0.27 -1.91 -1.82", "O 0.74 -1.44 2.25", "O 3.14 -0.41 0.96", "O 1.55 1.28 2.51", "O -1.64 2.09 -1.01", "O -2.15 -0.02 1.49", "O 1.29 -2.80 -0.98", "O -1.83 3.32 -3.28"]}, "Bader_charges_and_volumes_in_HSE06": "Al +2.58 e and 3.6 Å³; Mg +1.76 e and 5.6 Å³; O -0.92 e and 15.2 Å³; the perfect host's O -1.68 e and 18.2 Å³; the perfect host's Si +3.35 e and 2.7 Å³", "elastic_dipole_eV": {"HSE06": [9.7, 10.0, 0.6, -7.1, -6.0, -7.4], "DD-r²SCAN": [8.6, 10.1, -0.4, -8.9, -7.2, -7.8], "r²SCAN": [7.7, 9.3, -0.6, -9.2, -7.0, -7.2]}, "relaxation_volume_Å3": {"HSE06": 36.0, "DD-r²SCAN": 29.2, "r²SCAN": 25.3}, "relaxation_volume_with_the_Fermi_level_at_the_conduction_band_Å3": {"HSE06": 19.2, "DD-r²SCAN": 8.6, "r²SCAN": 10.4}, "slopes_of_the_formation_energy": {"meV_per_%_of_biaxial_strain": {"(0 0 1)": {"HSE06": -196, "DD-r²SCAN": -187, "r²SCAN": -172}}, "meV_per_%_of_strain_under_uniaxial_stress": {"[1 0 0]": {"HSE06": -119, "DD-r²SCAN": -108, "r²SCAN": -94}, "[1 1 0]": {"HSE06": -34, "DD-r²SCAN": -14, "r²SCAN": -9}, "[0 1 0]": {"HSE06": -129, "DD-r²SCAN": -118, "r²SCAN": -111}}}}, {"charge": -2, "net_spin_μB": 1, "structure_in_HSE06": {"point_group_within_0.04_Å": "1", "in_words": "One Al has 4 O at 1.72 to 1.78 Å, and lies on a site of Si, which in the perfect crystal has 4 neighbours at a mean 1.61 Å. One Mg has 4 O at 1.86 to 2.00 Å, and lies 0.33 Å from a site of Si, which in the perfect crystal has 4 neighbours at a mean 1.61 Å. The host's other largest moves are O by 0.50 Å, O by 0.49 Å, O by 0.37 Å and O by 0.36 Å. The largest moments, in μB, are 0.88 on O.", "nearest_atoms_Å": ["Al 0.43 -1.34 -0.97", "Mg -0.49 1.31 0.97", "O 1.37 -0.56 -2.17", "O -0.54 -2.63 -1.57", "O 1.40 -1.94 0.32", "O -0.70 -0.05 -0.48", "O -1.12 2.87 0.17", "O 1.31 1.39 1.47", "O -1.60 0.49 2.24", "O -1.33 3.79 -2.30"]}, "Bader_charges_and_volumes_in_HSE06": "Al +2.58 e and 3.4 Å³; Mg +1.75 e and 5.0 Å³", "elastic_dipole_eV": {"HSE06": [5.8, 6.5, 2.6, -1.6, 1.5, -2.1], "DD-r²SCAN": [6.2, 6.9, 2.9, -1.6, 1.4, -2.3], "r²SCAN": [6.2, 6.8, 2.6, -1.7, 2.1, -2.0]}, "relaxation_volume_Å3": {"HSE06": 25.7, "DD-r²SCAN": 24.5, "r²SCAN": 22.8}, "relaxation_volume_with_the_Fermi_level_at_the_conduction_band_Å3": {"HSE06": -8.0, "DD-r²SCAN": -16.8, "r²SCAN": -7.1}, "slopes_of_the_formation_energy": {"meV_per_%_of_biaxial_strain": {"(0 0 1)": {"HSE06": -119, "DD-r²SCAN": -126, "r²SCAN": -124}}, "meV_per_%_of_strain_under_uniaxial_stress": {"[1 0 0]": {"HSE06": -59, "DD-r²SCAN": -57, "r²SCAN": -55}, "[1 1 0]": {"HSE06": -31, "DD-r²SCAN": -25, "r²SCAN": -24}, "[0 1 0]": {"HSE06": -80, "DD-r²SCAN": -81, "r²SCAN": -77}}}}], "levels": [{"transition": "(-1/-2)", "notes": ["These charges' lowest forms are different centres, on unlike sites, along unlike axes or with their parts exchanged. So this level and its shifts hold only if the defect can move from one to the other."], "above_the_valence_band_eV": {"HSE06": 3.4, "DD-r²SCAN": 4.7, "r²SCAN": 2.3}, "growth_of_its_distance_from_the_valence_band_meV_per_GPa": {"HSE06": -64, "DD-r²SCAN": -30, "r²SCAN": -16}, "growth_of_its_distance_from_the_conduction_band_meV_per_GPa": {"HSE06": 169, "DD-r²SCAN": 159, "r²SCAN": 109}}], "agreement_of_the_methods": "Each of the defect's volumes and slopes has 3 methods. Of the 14 that aren't close to zero, they agree on every sign, and their range is a median 22% of the largest size. They agree on the order of the charges' volumes.", "series_in_HSE06": {"hydrostatic_pressure": {"volume_change_%": [-1.5, 0.0, 1.5], "pressure_GPa": [0.52, 0.0, -0.45], "band_gap_eV": [7.754, 7.702, 7.649], "charge_-1": {"change_in_formation_energy_meV": [107, 0, -112], "mean_distance_from_Al_to_its_4_nearest_O_Å": [1.756, 1.757, 1.758], "mean_distance_from_Mg_to_its_4_nearest_O_Å": [1.903, 1.903, 1.903]}, "charge_-2": {"change_in_formation_energy_meV": [78, 0, -80], "mean_distance_from_Al_to_its_4_nearest_O_Å": [1.733, 1.733, 1.733], "mean_distance_from_Mg_to_its_4_nearest_O_Å": [1.898, 1.9, 1.901]}, "(-1/-2)_between_different_centres_above_the_valence_band_eV": [3.366, 3.395, 3.426]}, "biaxial_strain_on_(0 0 1)": {"strain_%": [-2.0, -1.0, 0.0, 1.0, 2.0], "stress_GPa": [-1.82, -0.88, 0.0, 0.78, 1.53], "volume_change_per_unit_strain": 1.85, "band_gap_eV": [7.834, 7.768, 7.702, 7.633, 7.55], "rise_of_the_valence_top_beyond_its_mean_slope_meV": [-1, -1, 0, 4, 21], "charge_-1": {"change_in_formation_energy_meV": [367, 192, 0, -204, -413], "mean_distance_from_Al_to_its_4_nearest_O_Å": [1.755, 1.756, 1.757, 1.758, 1.76], "mean_distance_from_Mg_to_its_4_nearest_O_Å": [1.907, 1.903, 1.903, 1.905, 1.907]}, "charge_-2": {"change_in_formation_energy_meV": [236, 119, 0, -125, -272], "mean_distance_from_Al_to_its_4_nearest_O_Å": [1.732, 1.733, 1.733, 1.733, 1.733], "mean_distance_from_Mg_to_its_4_nearest_O_Å": [1.895, 1.897, 1.9, 1.902, 1.904]}, "(-1/-2)_between_different_centres_above_the_valence_band_eV": [3.264, 3.322, 3.395, 3.473, 3.536]}, "uniaxial_stress_along_[1 0 0]_unless_another_is_named": {"strain_%": [-1.0, 0.0, 1.0], "stress_GPa": [-0.8, 0.0, 0.8], "volume_change_per_unit_strain": 0.89, "band_gap_eV": [7.733, 7.702, 7.657], "rise_of_the_valence_top_beyond_its_mean_slope_meV": [0, 0, 13], "charge_-1": {"direction": ["[1 1 0]", null, "[0 1 0]"], "change_in_formation_energy_meV": [35, 0, -143], "mean_distance_from_Al_to_its_4_nearest_O_Å": [1.756, 1.757, 1.757], "mean_distance_from_Mg_to_its_4_nearest_O_Å": [1.905, 1.903, 1.906]}, "charge_-2": {"direction": ["[1 1 0]", null, "[0 1 0]"], "change_in_formation_energy_meV": [30, 0, -109], "mean_distance_from_Al_to_its_4_nearest_O_Å": [1.733, 1.733, 1.733], "mean_distance_from_Mg_to_its_4_nearest_O_Å": [1.9, 1.9, 1.902]}, "(-1/-2)_between_different_centres_above_the_valence_band_eV": [3.39, 3.395, 3.429]}}, "run_times": ["HSE06 relaxation and search for lower states of the perfect supercell, in the DFT code (144 atoms): 24 s on one H200.", "HSE06 relaxation and search for lower states, in the DFT code, 2 runs (144 atoms): 41 to 42 s each on one H100.", "HSE06 relaxations and searches for lower states under strain of the perfect supercell, in the DFT code, 2 runs (144 atoms): 36 to 37 s each on one H100.", "HSE06 relaxations and searches for lower states under strain of the perfect supercell, in the DFT code, 2 runs (144 atoms): 38 to 68 s each on one H200.", "HSE06 relaxations and searches for lower states under strain, in the DFT code, 2 runs (144 atoms): 164 to 186 s each on one H100.", "DD-r²SCAN relaxation and search for lower states of the perfect supercell, in the DFT code (144 atoms): 47 s on one H200.", "DD-r²SCAN relaxation and search for lower states, in the DFT code, 2 runs (144 atoms): 44 to 49 s each on one H100.", "r²SCAN relaxation and search for lower states of the perfect supercell, in the DFT code (144 atoms): 97 s on 8 vCPUs (AMD EPYC).", "r²SCAN relaxation and search for lower states, in the DFT code, 2 runs (144 atoms): 148 to 208 s each on 8 vCPUs (AMD EPYC 9755)."]}